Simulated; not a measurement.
{"material": "amorphous Si₄₉Y₄₂Al₉ oxynitride with 10% N", "family": "silicate, aluminate and oxynitride glasses", "design": {"Al": 9, "Mg": 0, "Sr": 0, "La": 0, "Y": 42, "Sc": 0, "Ta": 0, "Ti": 0, "nitrogen": 10}, "nominal_atomic_percent": {"Si": 18.41, "Y": 15.78, "Al": 3.38, "O": 56.19, "N": 6.24}, "method": "One small cell of this glass, which a learned potential quenched from the melt. r²SCAN in the DFT code relaxed the atoms without spin, in a cell whose volume the potential had set, and HSE06 was run on the result. A gap lies between a cell's highest filled and lowest empty levels at Γ, so tail and defect states count. The formation energy is from the elements' crystals and O₂ and N₂ molecules, with no correction. The quench is many orders of magnitude faster than any real melt's, and the glass has no hydrogen or pores, so a deposited film may be denser or lighter. This composition may crystallise, unmix or lose nitrogen when it is really melted.", "check_against_measurements": "None of these values has been checked against measurements.", "atoms_in_the_cell": {"Al": 3, "N": 5, "O": 45, "Si": 15, "Y": 12}, "shows_crystalline_order": false, "formation_energy_ev_per_atom": -3.108, "r2scan_gap_ev": 4.262, "hse06_gap_ev": 5.216, "relaxation": {"converged": true, "steps": 7, "energy_change_ev": -0.131, "largest_force_left_ev_per_angstrom": 0.048}, "structure_from_the_learned_potential": {"cubic_cell_side_angstrom": 10.201, "positions_angstrom": {"Al": [[5.297, 9.945, 1.361], [8.86, 6.934, 2.013], [6.14, 6.576, 2.385]], "N": [[4.079, 10.109, 8.19], [1.601, 2.193, 2.502], [7.792, 7.041, 6.497], [7.621, 3.166, 0.565], [5.08, 3.025, 8.027]], "O": [[7.624, 3.181, 7.308], [1.746, 6.701, 9.279], [9.352, 5.578, 8.84], [5.851, 1.837, 5.075], [4.257, 2.802, 2.104], [7.978, 0.37, 6.252], [0.303, 6.228, 3.789], [10.081, 2.269, 6.858], [6.695, 6.533, 4.105], [3.611, 1.049, 3.97], [1.477, 10.166, 9.145], [6.073, 4.844, 6.043], [1.755, 0.177, 6.599], [8.535, 4.843, 5.164], [0.621, 3.891, 4.658], [8.806, 5.128, 2.198], [7.269, 7.169, 1.19], [4.65, 8.687, 0.253], [7.399, 3.137, 3.396], [0.237, 6.106, 6.42], [2.537, 2.196, 7.981], [4.678, 7.409, 2.571], [4.08, 7.264, 8.381], [6.596, 0.642, 0.57], [10.039, 1.004, 4.133], [2.788, 7.751, 4.438], [9.168, 1.213, 1.628], [9.447, 8.118, 8.253], [3.845, 5.289, 0.046], [0.975, 9.786, 2.174], [0.765, 4.537, 0.293], [3.454, 3.273, 5.762], [9.817, 8.614, 5.801], [3.589, 0.366, 1.438], [5.847, 10.075, 3.061], [6.469, 5.174, 8.75], [5.456, 9.613, 5.549], [3.353, 5.233, 3.444], [2.121, 7.077, 2.039], [8.685, 1.23, 9.234], [8.852, 8.205, 3.217], [2.998, 4.852, 7.804], [6.13, 4.83, 2.045], [6.333, 8.808, 8.399], [10.003, 7.133, 0.684]], "Si": [[3.183, 1.607, 2.404], [3.224, 5.99, 8.953], [5.147, 0.499, 4.399], [3.292, 6.878, 3.196], [0.36, 5.986, 9.867], [7.991, 1.493, 0.512], [7.638, 4.004, 2.052], [2.543, 0.501, 8.012], [0.309, 1.044, 2.541], [9.437, 7.375, 6.805], [4.757, 8.705, 8.812], [3.546, 3.362, 7.387], [10.132, 5.284, 5.03], [7.266, 5.856, 5.466], [6.306, 4.096, 7.558]], "Y": [[1.603, 2.024, 5.352], [8.405, 2.346, 5.236], [1.371, 4.631, 2.43], [0.815, 8.43, 3.95], [6.058, 0.746, 7.334], [9.379, 3.329, 8.698], [4.981, 3.737, 4.076], [7.556, 8.829, 4.854], [5.269, 3.715, 0.202], [7.575, 7.09, 9.103], [2.176, 8.796, 0.597], [9.839, 0.057, 7.577]]}}, "structure_relaxed_by_dft": {"cubic_cell_side_angstrom": 10.201, "positions_angstrom": {"Al": [[5.267, 9.874, 1.389], [8.881, 6.933, 2.028], [6.151, 6.567, 2.346]], "N": [[4.057, 10.103, 8.162], [1.583, 2.181, 2.523], [7.792, 7.023, 6.45], [7.615, 3.121, 0.564], [5.052, 3.032, 8.031]], "O": [[7.589, 3.114, 7.342], [1.754, 6.698, 9.296], [9.373, 5.547, 8.904], [5.837, 1.85, 5.072], [4.207, 2.811, 2.149], [7.949, 0.371, 6.251], [0.341, 6.215, 3.719], [10.044, 2.283, 6.855], [6.69, 6.39, 4.064], [3.586, 1.019, 4.002], [1.454, 0.003, 9.119], [6.129, 4.786, 6.036], [1.708, 0.159, 6.572], [8.603, 4.809, 5.163], [0.749, 3.943, 4.651], [8.76, 5.139, 2.164], [7.293, 7.188, 1.172], [4.565, 8.681, 0.226], [7.339, 3.192, 3.395], [0.253, 6.175, 6.355], [2.516, 2.182, 7.867], [4.784, 7.551, 2.603], [4.084, 7.237, 8.354], [6.563, 0.593, 0.586], [10.006, 1.048, 4.158], [2.843, 7.829, 4.45], [9.135, 1.184, 1.666], [9.423, 8.101, 8.238], [3.852, 5.26, 0.005], [0.955, 9.781, 2.241], [0.815, 4.556, 0.369], [3.481, 3.297, 5.726], [9.773, 8.659, 5.808], [3.573, 0.359, 1.46], [5.85, 10.113, 3.075], [6.497, 5.159, 8.74], [5.443, 9.62, 5.558], [3.5, 5.346, 3.435], [2.234, 7.133, 2.041], [8.681, 1.18, 9.268], [8.834, 8.181, 3.248], [2.953, 4.844, 7.782], [6.104, 4.833, 1.951], [6.308, 8.8, 8.423], [10.052, 7.15, 0.716]], "Si": [[3.159, 1.584, 2.447], [3.212, 5.982, 8.926], [5.137, 0.504, 4.412], [3.387, 6.987, 3.211], [0.382, 5.973, 9.916], [7.96, 1.441, 0.532], [7.615, 4.014, 2.022], [2.52, 0.485, 7.969], [0.281, 1.04, 2.576], [9.423, 7.391, 6.779], [4.724, 8.693, 8.789], [3.535, 3.374, 7.351], [10.184, 5.298, 4.999], [7.307, 5.803, 5.437], [6.3, 4.075, 7.567]], "Y": [[1.599, 2.038, 5.382], [8.348, 2.328, 5.254], [1.537, 4.651, 2.459], [0.836, 8.412, 4.011], [6.036, 0.748, 7.34], [9.321, 3.313, 8.74], [5.045, 3.789, 4.059], [7.529, 8.825, 4.866], [5.225, 3.665, 0.206], [7.571, 7.076, 9.095], [2.107, 8.824, 0.607], [9.815, 0.067, 7.563]]}}, "run_times": ["a learned potential's quench at 7 K/ps in LAMMPS, 4 melts to a run, 4 runs (399 to 402 atoms): 3,704 to 3,891 s each on 4 vCPUs (AMD EPYC).", "a learned potential's quench of 6 small cells in LAMMPS (80 atoms): 207 s on 4 vCPUs (AMD EPYC).", "r²SCAN relaxation, 6 runs (77 to 80 atoms): 37 to 94 s each on 16 vCPUs (Intel Xeon).", "r²SCAN single point, 6 runs (77 to 80 atoms): 8 to 13 s each on 16 vCPUs (Intel Xeon).", "HSE06 single point, 6 runs (77 to 80 atoms): 20 to 43 s each on 16 vCPUs (Intel Xeon)."]}